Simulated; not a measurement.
{"material": "I4/mmm KAgO(110) on P4₂/mnm TiO₂(101)", "family": "junctions of semiconductors and insulators", "design": {"substrate": "TiO2", "film": "KAgO", "fit": 1}, "method": "One abrupt interface between two stoichiometric slabs in vacuum, at 0 K, with the film strained to the substrate. Indices are on the axes of each space group's standard setting. Each crystal was relaxed beforehand in r²SCAN+rVV10 in VASP. The learned potential PET-MAD ranked its faces and endings, and with D3 chose the arrangement, and but for magnetic metals and some other magnets set the film's thinning and inner displacements and each slab's far face, which DFT holds as they are. r²SCAN+rVV10 in our DFT code (PAW, 480 eV, dipole correction) relaxed up to 6 Å on each side of the interface, and the same atoms of each slab alone, for up to three pairs of endings. The values are those of the pair with the highest work of separation less the cost of its two cuts, which is the potential's less what the bare slabs gain in DFT. Band edges are those of the unstrained bulk crystals in HSE06, plus any spin–orbit shift from r²SCAN in VASP, lined up by the atoms' potentials in each slab's middle, and followed to the interface along any field there.", "check_against_measurements": {"summary": "The valence offsets were compared with published measurements on 103 pairs, whatever face was measured, and the conduction offsets on 40, many of them derived from measured gaps. They were 0.91 and 0.93 eV off (root mean square). Half of the valence offsets were within 0.38 eV, but 19 missed by over 1 eV, and the worst by 3.9 eV. Sorted afterwards, those with a face that is said to be made neutral by a partly filled plane, or with a warning of a field, did no better than predicting no change, and those with a gap of over 6 eV were about 1.2 eV off. The work and the dipole are unchecked. About a fifth of the library was added after this comparison: most of its magnets, ordered alloys and semimetals, every crystal of over 24 atoms, and those with Pr, Nd or a noble gas.", "properties": {"valence offset": {"bar": "missed, with a mean error in a change of 0.92 eV, against a bar of 0.35 and 1.76 for predicting no change", "least_change_taken_as_resolved": "0.95 eV"}, "conduction offset": {"bar": "missed, with a mean error in a change of 0.70 eV, against a bar of 0.35 and 1.42 for predicting no change", "least_change_taken_as_resolved": "0.95 eV"}}}, "known_limit": "Our DFT code often warns that a k-mesh, which is shifted off Γ, lacks the crystal's symmetry. For 107 bulk crystals with that warning, the HSE06 gaps were within 0.1 eV of VASP's. Its effect on the slabs is untested.", "warnings": ["Nothing tests how far the two crystals would react in time, or whether this interface could be grown. Other faces, endings or oxygen contents can give very different values."], "substrate": {"formula": "TiO2", "space_group": "P4_2/mnm", "lattice_lengths_A": [4.587, 4.587, 2.957], "face": "(101)", "cells_in_the_ending": 1, "outer_planes_before_relaxing": "O₂, Ti₂ at 0.8 Å, O₂ at 1.5 Å, O₂ at 2.5 Å", "on_the_relaxed_bare_face": "each element's outermost atom lies at a depth of 0.0 Å for O and 0.8 Å for Ti", "hse06_gap_eV": 3.37, "r2scan_rvv10_gap_without_spin_orbit_coupling_eV": 2.21, "spin_orbit_coupling_included": false, "bare_ionisation_energy_eV": 7.54, "bare_electron_affinity_eV": 4.16}, "film": {"formula": "KAgO", "space_group": "I4/mmm", "lattice_lengths_A": [9.773, 9.773, 5.406], "face": "(110)", "cells_in_the_ending": 1, "outer_planes_before_relaxing": "K₂AgO₂, Ag₂ at 2.2 Å", "on_the_relaxed_bare_face": "each element's outermost atom lies at a depth of 0.0 Å for K, 0.2 Å for Ag and 0.2 Å for O", "note": "The lattice lengths are the unstrained crystal's, and the bare levels the strained film's.", "hse06_gap_eV": 2.96, "r2scan_rvv10_gap_without_spin_orbit_coupling_eV": 1.88, "spin_orbit_coupling_included": true, "bare_ionisation_energy_eV": 4.23, "bare_electron_affinity_eV": 1.27}, "fit": "2 cells of KAgO(110) on 3 of TiO₂(101), with [001] along [10-1], in 75.1 Å² and 216 atoms; the film is strained by +1.0% and −0.4% in the plane and +0.1% along its normal", "values": {"valence_offset_eV": -0.44, "conduction_offset_eV": -0.85, "work_of_separation_J_per_m2": 0.96, "shortest_distance_across_A": 1.92, "interface_dipole_eV": -3.74, "alignment": "staggered (type II), with the lower conduction edge in KAgO and the higher valence edge in TiO₂"}, "standard_errors": {}, "definitions": {"valence_offset_eV": "The film's valence edge less the substrate's.", "conduction_offset_eV": "The film's conduction edge less the substrate's.", "work_of_separation_J_per_m2": "The energy to part the interface into two relaxed slabs, with the film still strained.", "shortest_distance_across_A": "The shortest distance between an atom of the substrate and one of the film.", "interface_dipole_eV": "How far joining raises the film's levels against the substrate's, from where a common vacuum level puts them."}, "search": ["the learned potential PET-MAD, with D3's dispersion, relaxed 32 placings, and has a work of separation of 0.98 J/m² for this one", "TiO₂ ends, before relaxing and in one cell of its face, in O₂, Ti₂ at 0.8 Å, O₂ at 1.5 Å, O₂ at 2.5 Å", "KAgO ends, before relaxing and in one cell of its face, in K₂AgO₂, Ag₂ at 2.2 Å"], "other_endings": [], "bonding": "shortest distance across 1.92 Å (O–Ti, the film's atom first); contacts within 1.17 times their covalent radii and 0.7 Å of both atoms' shortest: O–Ti 4.0 per nm² at 1.92–2.04 Å, Ag–O 4.0 per nm² at 2.31–2.42 Å, K–O 12.0 per nm² at 2.48–3.10 Å", "structure": {"cell_A": [[0.0, 5.458, 0.0], [-13.762, 0.0, 0.0], [0.0, 0.0, 51.84]], "symbols": "O O Ti Ti O O O O Ti Ti O O O O Ti Ti O O O O Ti Ti O O O O Ti Ti O O O O Ti Ti O O O O Ti Ti O O O O Ti Ti O O O O Ti Ti O O O O Ti Ti O O O O Ti Ti O O O O Ti Ti O O O O Ti Ti O O O O Ti Ti O O O O Ti Ti O O O O Ti Ti O O O O Ti Ti O O O O Ti Ti O O O O Ti Ti O O O O Ti Ti O O O O Ti Ti O O O O Ti Ti O O O O Ti Ti O O O O Ti Ti O O K K Ag O O Ag Ag O O Ag K K K K Ag O O Ag Ag O O Ag K K K K Ag O O Ag Ag O O Ag K K K K Ag O O Ag Ag O O Ag K K K K Ag O O Ag Ag O O Ag K K K K Ag O O Ag Ag O O Ag K K", "substrate_atoms": 144, "positions_from_the_learned_potential_A": [[-7.84, 4.52, 6.6], [-8.21, 1.8, 6.6], [-8.95, 0.34, 7.41], [-7.11, 3.07, 7.41], [-5.98, 1.43, 8.05], [-5.49, 4.16, 8.05], [-7.81, 2.94, 9.08], [-8.25, 0.21, 9.08], [-9.28, 4.09, 9.76], [-6.77, 1.36, 9.76], [-5.97, 5.3, 10.55], [-5.5, 2.57, 10.55], [-7.77, 1.35, 11.52], [-8.28, 4.08, 11.52], [-9.18, 2.55, 12.29], [-6.88, 5.28, 12.29], [-5.98, 3.73, 13.04], [-5.49, 1.0, 13.04], [-7.78, 5.24, 14.02], [-8.28, 2.51, 14.02], [-9.18, 0.95, 14.77], [-6.88, 3.68, 14.77], [-5.98, 2.12, 15.53], [-5.49, 4.85, 15.53], [-7.78, 3.63, 16.5], [-8.28, 0.91, 16.5], [-9.18, 4.81, 17.26], [-6.88, 2.08, 17.26], [-5.98, 0.52, 18.01], [-5.49, 3.25, 18.01], [-7.78, 2.03, 18.99], [-8.28, 4.76, 18.99], [-9.18, 3.2, 19.74], [-6.88, 0.48, 19.74], [-6.0, 4.39, 20.49], [-5.43, 1.65, 20.48], [-7.77, 0.48, 21.46], [-8.31, 3.18, 21.48], [-9.26, 1.63, 22.31], [-7.04, 4.4, 22.16], [-5.94, 2.78, 22.78], [-5.47, 0.04, 22.95], [-7.76, 4.28, 23.95], [-8.27, 1.61, 23.99], [-9.15, 5.31, 24.84], [-6.68, 2.58, 24.37], [-5.97, 1.23, 25.37], [-5.65, 3.91, 25.32], [-3.26, 4.52, 6.6], [-3.63, 1.8, 6.6], [-4.36, 0.34, 7.41], [-2.52, 3.07, 7.41], [-1.39, 1.43, 8.05], [-0.9, 4.16, 8.05], [-3.22, 2.94, 9.08], [-3.66, 0.21, 9.08], [-4.69, 4.09, 9.76], [-2.19, 1.36, 9.76], [-1.38, 5.3, 10.55], [-0.91, 2.57, 10.55], [-3.18, 1.35, 11.52], [-3.7, 4.08, 11.52], [-4.59, 2.55, 12.29], [-2.29, 5.28, 12.29], [-1.4, 3.73, 13.04], [-0.9, 1.0, 13.04], [-3.19, 5.24, 14.02], [-3.69, 2.51, 14.02], [-4.59, 0.95, 14.77], [-2.29, 3.68, 14.77], [-1.4, 2.12, 15.53], [-0.9, 4.85, 15.53], [-3.19, 3.63, 16.5], [-3.69, 0.91, 16.5], [-4.59, 4.81, 17.26], [-2.29, 2.08, 17.26], [-1.4, 0.52, 18.01], [-0.9, 3.25, 18.01], [-3.19, 2.03, 18.99], [-3.69, 4.76, 18.99], [-4.59, 3.2, 19.74], [-2.29, 0.48, 19.74], [-1.43, 4.37, 20.49], [-0.88, 1.67, 20.5], [-3.19, 0.44, 21.47], [-3.67, 3.18, 21.48], [-4.42, 1.58, 22.22], [-2.31, 4.22, 22.29], [-1.38, 2.81, 23.02], [-0.94, 0.08, 22.79], [-3.17, 4.34, 24.09], [-3.67, 1.6, 24.04], [-4.77, 5.33, 24.6], [-2.24, 2.63, 24.94], [-1.17, 1.18, 25.32], [-0.84, 3.99, 25.41], [-12.43, 4.52, 6.6], [-12.8, 1.8, 6.6], [-13.53, 0.34, 7.41], [-11.7, 3.07, 7.41], [-10.57, 1.43, 8.05], [-10.08, 4.16, 8.05], [-12.39, 2.94, 9.08], [-12.84, 0.21, 9.08], [-0.11, 4.09, 9.76], [-11.36, 1.36, 9.76], [-10.56, 5.3, 10.55], [-10.09, 2.57, 10.55], [-12.36, 1.35, 11.52], [-12.87, 4.08, 11.52], [0.0, 2.55, 12.29], [-11.47, 5.28, 12.29], [-10.57, 3.73, 13.04], [-10.07, 1.0, 13.04], [-12.37, 5.24, 14.02], [-12.86, 2.51, 14.02], [0.0, 0.95, 14.77], [-11.47, 3.68, 14.77], [-10.57, 2.12, 15.53], [-10.07, 4.85, 15.53], [-12.37, 3.63, 16.5], [-12.86, 0.91, 16.5], [0.0, 4.81, 17.26], [-11.47, 2.08, 17.26], [-10.57, 0.52, 18.01], [-10.07, 3.25, 18.01], [-12.37, 2.03, 18.99], [-12.86, 4.76, 18.99], [0.0, 3.2, 19.74], [-11.47, 0.48, 19.74], [-10.57, 4.39, 20.5], [-10.06, 1.66, 20.5], [-12.34, 0.46, 21.49], [-12.86, 3.22, 21.46], [-13.66, 1.72, 22.2], [-11.4, 4.39, 22.29], [-10.62, 2.75, 22.96], [-10.01, 0.02, 22.97], [-12.35, 4.34, 23.98], [-12.86, 1.55, 23.94], [-0.17, 5.32, 24.37], [-11.47, 2.58, 24.83], [-10.46, 1.18, 25.27], [-10.16, 3.91, 25.27], [-11.59, 5.3, 45.23], [-9.24, 2.57, 45.24], [-0.1, 2.58, 44.98], [-11.81, 2.57, 44.96], [-9.03, 5.31, 44.97], [-9.05, 5.31, 42.92], [-11.78, 2.56, 42.92], [-9.02, 5.3, 40.87], [-11.81, 2.55, 40.87], [-0.09, 2.56, 40.86], [-9.18, 2.56, 40.71], [-11.65, 5.28, 40.71], [-11.65, 2.55, 38.22], [-9.18, 5.29, 38.22], [-0.09, 5.29, 38.07], [-11.81, 5.28, 38.06], [-9.02, 2.57, 38.06], [-9.04, 2.57, 36.01], [-11.79, 5.27, 36.01], [-9.02, 2.57, 33.96], [-11.81, 5.27, 33.96], [-0.09, 5.29, 33.94], [-9.18, 5.29, 33.79], [-11.65, 2.55, 33.79], [-11.66, 5.28, 31.27], [-9.2, 2.56, 31.29], [-7.01, 5.28, 31.17], [-11.82, 2.55, 30.91], [-9.06, 5.29, 30.95], [-8.89, 5.32, 28.89], [-11.86, 2.58, 28.85], [-8.66, 5.38, 26.79], [-12.01, 2.64, 26.77], [-6.64, 5.3, 27.17], [-8.92, 2.56, 26.93], [-11.76, 5.28, 26.89], [-4.71, 2.57, 45.23], [-2.36, 5.3, 45.24], [-6.98, 5.31, 44.98], [-4.93, 5.3, 44.96], [-2.15, 2.58, 44.97], [-2.17, 2.58, 42.92], [-4.9, 5.28, 42.92], [-2.14, 2.57, 40.87], [-4.93, 5.27, 40.87], [-6.97, 5.29, 40.86], [-2.3, 5.29, 40.71], [-4.77, 2.55, 40.71], [-4.77, 5.28, 38.22], [-2.3, 2.56, 38.22], [-6.98, 2.56, 38.07], [-4.93, 2.55, 38.06], [-2.14, 5.29, 38.06], [-2.16, 5.3, 36.01], [-4.91, 2.54, 36.01], [-2.14, 5.3, 33.96], [-4.93, 2.55, 33.96], [-6.97, 2.56, 33.94], [-2.3, 2.56, 33.79], [-4.77, 5.28, 33.79], [-4.8, 2.55, 31.38], [-2.28, 5.3, 31.36], [-0.11, 2.56, 30.93], [-4.97, 5.27, 31.36], [-2.15, 2.57, 30.98], [-2.38, 2.62, 28.93], [-4.76, 5.3, 29.36], [-2.63, 2.68, 26.83], [-4.59, 5.35, 27.4], [-0.34, 2.54, 27.14], [-2.18, 5.32, 27.16], [-5.06, 2.57, 27.35]], "relaxed_positions_A": [[-7.84, 4.52, 6.6], [-8.21, 1.8, 6.6], [-8.95, 0.34, 7.41], [-7.11, 3.07, 7.41], [-5.98, 1.43, 8.05], [-5.49, 4.16, 8.05], [-7.81, 2.94, 9.08], [-8.25, 0.21, 9.08], [-9.28, 4.09, 9.76], [-6.77, 1.36, 9.76], [-5.97, 5.3, 10.55], [-5.5, 2.57, 10.55], [-7.77, 1.35, 11.52], [-8.28, 4.08, 11.52], [-9.18, 2.55, 12.29], [-6.88, 5.28, 12.29], [-5.98, 3.73, 13.04], [-5.49, 1.0, 13.04], [-7.78, 5.24, 14.02], [-8.28, 2.51, 14.02], [-9.18, 0.95, 14.77], [-6.88, 3.68, 14.77], [-5.98, 2.12, 15.53], [-5.49, 4.85, 15.53], [-7.78, 3.63, 16.5], [-8.28, 0.91, 16.5], [-9.18, 4.81, 17.26], [-6.88, 2.08, 17.26], [-5.98, 0.52, 18.01], [-5.49, 3.25, 18.01], [-7.78, 2.03, 18.99], [-8.28, 4.76, 18.99], [-9.18, 3.2, 19.74], [-6.88, 0.48, 19.74], [-6.0, 4.38, 20.5], [-5.43, 1.64, 20.49], [-7.77, 0.48, 21.46], [-8.31, 3.19, 21.49], [-9.27, 1.64, 22.31], [-7.02, 4.4, 22.16], [-5.94, 2.78, 22.79], [-5.47, 0.05, 22.97], [-7.75, 4.27, 23.96], [-8.26, 1.59, 23.99], [-9.15, 5.31, 24.84], [-6.68, 2.58, 24.38], [-5.97, 1.23, 25.39], [-5.64, 3.9, 25.33], [-3.26, 4.52, 6.6], [-3.63, 1.8, 6.6], [-4.36, 0.34, 7.41], [-2.52, 3.07, 7.41], [-1.39, 1.43, 8.05], [-0.9, 4.16, 8.05], [-3.22, 2.94, 9.08], [-3.66, 0.21, 9.08], [-4.69, 4.09, 9.76], [-2.19, 1.36, 9.76], [-1.38, 5.3, 10.55], [-0.91, 2.57, 10.55], [-3.18, 1.35, 11.52], [-3.7, 4.08, 11.52], [-4.59, 2.55, 12.29], [-2.29, 5.28, 12.29], [-1.4, 3.73, 13.04], [-0.9, 1.0, 13.04], [-3.19, 5.24, 14.02], [-3.69, 2.51, 14.02], [-4.59, 0.95, 14.77], [-2.29, 3.68, 14.77], [-1.4, 2.12, 15.53], [-0.9, 4.85, 15.53], [-3.19, 3.63, 16.5], [-3.69, 0.91, 16.5], [-4.59, 4.81, 17.26], [-2.29, 2.08, 17.26], [-1.4, 0.52, 18.01], [-0.9, 3.25, 18.01], [-3.19, 2.03, 18.99], [-3.69, 4.76, 18.99], [-4.59, 3.2, 19.74], [-2.29, 0.48, 19.74], [-1.43, 4.36, 20.5], [-0.89, 1.66, 20.51], [-3.19, 0.42, 21.48], [-3.67, 3.16, 21.48], [-4.44, 1.56, 22.22], [-2.31, 4.22, 22.28], [-1.36, 2.82, 23.03], [-0.94, 0.08, 22.79], [-3.16, 4.35, 24.09], [-3.67, 1.61, 24.05], [-4.76, 5.34, 24.64], [-2.26, 2.63, 24.95], [-1.18, 1.18, 25.33], [-0.83, 3.99, 25.44], [-12.43, 4.52, 6.6], [-12.8, 1.8, 6.6], [-13.53, 0.34, 7.41], [-11.7, 3.07, 7.41], [-10.57, 1.43, 8.05], [-10.08, 4.16, 8.05], [-12.39, 2.94, 9.08], [-12.84, 0.21, 9.08], [-0.11, 4.09, 9.76], [-11.36, 1.36, 9.76], [-10.56, 5.3, 10.55], [-10.09, 2.57, 10.55], [-12.36, 1.35, 11.52], [-12.87, 4.08, 11.52], [0.0, 2.55, 12.29], [-11.47, 5.28, 12.29], [-10.57, 3.73, 13.04], [-10.07, 1.0, 13.04], [-12.37, 5.24, 14.02], [-12.86, 2.51, 14.02], [0.0, 0.95, 14.77], [-11.47, 3.68, 14.77], [-10.57, 2.12, 15.53], [-10.07, 4.85, 15.53], [-12.37, 3.63, 16.5], [-12.86, 0.91, 16.5], [0.0, 4.81, 17.26], [-11.47, 2.08, 17.26], [-10.57, 0.52, 18.01], [-10.07, 3.25, 18.01], [-12.37, 2.03, 18.99], [-12.86, 4.76, 18.99], [0.0, 3.2, 19.74], [-11.47, 0.48, 19.74], [-10.58, 4.38, 20.5], [-10.06, 1.65, 20.5], [-12.33, 0.46, 21.49], [-12.86, 3.21, 21.46], [-13.68, 1.73, 22.21], [-11.41, 4.4, 22.29], [-10.63, 2.73, 22.96], [-10.0, -0.01, 22.96], [-12.36, 4.33, 23.98], [-12.86, 1.53, 23.96], [-0.19, 5.31, 24.39], [-11.47, 2.58, 24.82], [-10.46, 1.17, 25.26], [-10.17, 3.9, 25.26], [-11.61, 5.3, 45.17], [-9.26, 2.58, 45.18], [-0.11, 2.58, 44.92], [-11.82, 2.57, 44.9], [-9.04, 5.31, 44.91], [-9.07, 5.31, 42.86], [-11.79, 2.56, 42.86], [-9.03, 5.3, 40.81], [-11.82, 2.55, 40.81], [-0.11, 2.56, 40.8], [-9.19, 2.57, 40.65], [-11.66, 5.28, 40.65], [-11.66, 2.55, 38.16], [-9.19, 5.3, 38.16], [-0.11, 5.29, 38.01], [-11.82, 5.28, 38.0], [-9.03, 2.57, 38.0], [-9.06, 2.57, 35.95], [-11.8, 5.27, 35.95], [-9.03, 2.57, 33.9], [-11.82, 5.28, 33.9], [-0.11, 5.29, 33.88], [-9.19, 5.3, 33.73], [-11.66, 2.55, 33.73], [-11.68, 5.28, 31.18], [-9.21, 2.56, 31.2], [-7.04, 5.28, 31.13], [-11.84, 2.55, 30.91], [-9.08, 5.29, 30.93], [-8.91, 5.31, 28.87], [-11.85, 2.57, 28.85], [-8.67, 5.36, 26.79], [-11.97, 2.63, 26.79], [-6.64, 5.29, 27.18], [-8.93, 2.55, 26.92], [-11.77, 5.27, 26.87], [-4.72, 2.57, 45.17], [-2.38, 5.3, 45.18], [-6.99, 5.31, 44.92], [-4.94, 5.3, 44.9], [-2.16, 2.58, 44.91], [-2.19, 2.58, 42.86], [-4.91, 5.29, 42.86], [-2.15, 2.57, 40.81], [-4.94, 5.28, 40.81], [-6.99, 5.29, 40.8], [-2.31, 5.3, 40.65], [-4.78, 2.55, 40.65], [-4.78, 5.28, 38.16], [-2.31, 2.57, 38.16], [-6.99, 2.56, 38.01], [-4.94, 2.55, 38.0], [-2.15, 5.3, 38.0], [-2.18, 5.3, 35.95], [-4.92, 2.54, 35.95], [-2.15, 5.3, 33.9], [-4.94, 2.55, 33.9], [-6.99, 2.56, 33.88], [-2.31, 2.57, 33.73], [-4.78, 5.28, 33.73], [-4.82, 2.55, 31.3], [-2.28, 5.3, 31.28], [-0.13, 2.56, 30.9], [-5.0, 5.27, 31.33], [-2.17, 2.57, 30.96], [-2.39, 2.61, 28.91], [-4.77, 5.3, 29.32], [-2.66, 2.68, 26.82], [-4.56, 5.36, 27.37], [-0.31, 2.52, 27.15], [-2.14, 5.31, 27.19], [-5.08, 2.57, 27.37]], "largest_force_eV_per_A": 0.074}, "run_times": ["structure search with the learned potential PET-MAD and D3 (216 atoms): 445 s on 16 vCPUs (AMD EPYC).", "r²SCAN+rVV10 potentials and edges of a bulk crystal in our DFT code, 2 runs (6 to 12 atoms): 4 to 13 s each on 16 vCPUs (AMD EPYC).", "HSE06 band edges of a bulk crystal in our DFT code, 2 runs (6 to 12 atoms): 6 to 20 s each on 16 vCPUs (AMD EPYC).", "r²SCAN+rVV10 relaxation of a slab in our DFT code, 3 runs (72 to 216 atoms): 230 to 1,955 s each on 16 vCPUs (Intel Xeon).", "r²SCAN+rVV10 single point of a slab in our DFT code, 3 runs (72 to 216 atoms): 44 to 425 s each on 16 vCPUs (Intel Xeon)."]}